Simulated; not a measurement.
{"material": "amorphous Si₅₉Al₄₁ oxide", "family": "silicate, aluminate and oxynitride glasses", "design": {"Al": 41, "Mg": 0, "Sr": 0, "La": 0, "Y": 0, "Sc": 0, "Ta": 0, "Ti": 0, "nitrogen": 0}, "nominal_atomic_percent": {"Si": 21.11, "Al": 14.67, "O": 64.22}, "method": "One small cell of this glass, which a learned potential quenched from the melt. r²SCAN in the DFT code relaxed the atoms without spin, in a cell whose volume the potential had set, and HSE06 was run on the result. A gap lies between a cell's highest filled and lowest empty levels at Γ, so tail and defect states count. The formation energy is from the elements' crystals and O₂ and N₂ molecules, with no correction. The quench is many orders of magnitude faster than any real melt's, and the glass has no hydrogen or pores, so a deposited film may be denser or lighter. This composition may crystallise or unmix when it is really melted.", "check_against_measurements": "None of these values has been checked against measurements.", "atoms_in_the_cell": {"Al": 12, "O": 52, "Si": 17}, "shows_crystalline_order": false, "formation_energy_ev_per_atom": -2.974, "r2scan_gap_ev": 4.634, "hse06_gap_ev": 5.769, "relaxation": {"converged": true, "steps": 6, "energy_change_ev": -0.055, "largest_force_left_ev_per_angstrom": 0.026}, "structure_from_the_learned_potential": {"cubic_cell_side_angstrom": 10.389, "positions_angstrom": {"Al": [[1.345, 0.565, 6.998], [0.091, 7.719, 3.565], [4.291, 0.221, 6.979], [1.143, 8.403, 8.806], [8.195, 4.252, 8.006], [9.998, 0.538, 9.87], [2.31, 1.045, 9.675], [1.855, 7.264, 1.455], [0.181, 4.607, 2.653], [8.514, 10.248, 4.601], [9.13, 3.089, 4.417], [2.084, 8.003, 6.23]], "O": [[4.532, 1.53, 5.944], [1.856, 7.041, 10.046], [8.345, 9.554, 6.186], [9.853, 0.354, 1.208], [3.526, 7.463, 1.726], [4.633, 4.2, 5.588], [8.17, 2.51, 3.068], [5.489, 6.131, 7.184], [2.067, 6.909, 7.667], [1.227, 7.633, 4.844], [3.147, 2.691, 3.976], [1.54, 1.303, 5.48], [6.136, 7.881, 1.576], [9.109, 4.779, 3.74], [1.488, 0.848, 2.885], [0.955, 8.666, 2.078], [6.04, 10.111, 7.556], [3.714, 9.047, 6.069], [10.22, 1.207, 7.655], [0.165, 4.041, 1.05], [6.786, 5.652, 4.783], [9.876, 9.634, 3.687], [4.342, 6.727, 4.95], [7.559, 1.77, 7.532], [6.169, 8.373, 5.63], [8.173, 7.006, 0.056], [4.64, 8.978, 3.515], [3.547, 1.627, 0.314], [9.223, 3.449, 9.171], [0.843, 2.049, 9.858], [1.231, 9.984, 9.69], [3.782, 5.229, 8.898], [9.117, 1.432, 5.252], [9.877, 8.101, 8.907], [2.899, 0.786, 7.978], [8.708, 5.886, 8.022], [5.825, 6.051, 10.084], [8.763, 7.264, 3.69], [1.31, 9.231, 7.192], [1.278, 4.602, 9.087], [4.594, 9.808, 0.964], [0.537, 3.174, 3.81], [5.795, 2.611, 3.967], [5.99, 1.566, 1.672], [0.84, 6.235, 2.522], [5.778, 1.123, 9.568], [7.328, 8.043, 8.145], [7.212, 5.661, 2.129], [8.955, 3.516, 6.405], [7.08, 0.231, 3.726], [8.322, 0.193, 9.372], [6.467, 4.148, 8.403]], "Si": [[5.424, 5.354, 8.649], [0.35, 10.177, 2.385], [5.375, 5.624, 5.629], [8.561, 7.228, 8.864], [1.697, 1.981, 4.049], [9.016, 1.903, 6.825], [6.795, 1.691, 3.081], [4.724, 8.304, 4.956], [4.509, 2.726, 4.897], [7.902, 5.916, 3.601], [7.051, 8.919, 6.847], [2.291, 5.851, 8.916], [0.244, 3.604, 9.908], [7.01, 0.718, 8.652], [6.827, 6.615, 0.85], [4.699, 8.518, 1.935], [4.976, 0.96, 0.6]]}}, "structure_relaxed_by_dft": {"cubic_cell_side_angstrom": 10.389, "positions_angstrom": {"Al": [[1.33, 0.554, 6.997], [0.083, 7.724, 3.567], [4.291, 0.244, 6.96], [1.139, 8.384, 8.803], [8.209, 4.264, 8.041], [9.995, 0.509, 9.845], [2.325, 1.042, 9.678], [1.843, 7.258, 1.469], [0.19, 4.6, 2.659], [8.501, 10.256, 4.602], [9.136, 3.078, 4.409], [2.076, 7.997, 6.225]], "O": [[4.564, 1.535, 5.918], [1.838, 7.029, 10.053], [8.342, 9.556, 6.192], [9.857, 0.358, 1.19], [3.517, 7.473, 1.717], [4.611, 4.206, 5.573], [8.205, 2.473, 3.05], [5.484, 6.108, 7.179], [2.073, 6.918, 7.681], [1.258, 7.649, 4.817], [3.161, 2.661, 3.954], [1.541, 1.28, 5.475], [6.133, 7.874, 1.607], [9.104, 4.769, 3.742], [1.469, 0.847, 2.878], [0.937, 8.662, 2.075], [6.032, 10.108, 7.561], [3.709, 9.057, 6.065], [10.198, 1.176, 7.667], [0.209, 4.034, 1.055], [6.774, 5.651, 4.77], [9.861, 9.638, 3.68], [4.335, 6.741, 4.943], [7.552, 1.758, 7.533], [6.173, 8.38, 5.614], [8.173, 7.044, 0.07], [4.625, 8.996, 3.508], [3.546, 1.628, 0.332], [9.228, 3.436, 9.198], [0.859, 2.041, 9.846], [1.249, 9.976, 9.684], [3.79, 5.224, 8.907], [9.115, 1.443, 5.258], [9.861, 8.142, 8.904], [2.9, 0.778, 7.968], [8.726, 5.893, 8.067], [5.836, 6.084, 10.068], [8.756, 7.258, 3.698], [1.29, 9.215, 7.183], [1.277, 4.606, 9.076], [4.601, 9.807, 0.956], [0.55, 3.17, 3.823], [5.826, 2.66, 3.952], [6.001, 1.563, 1.674], [0.835, 6.231, 2.537], [5.763, 1.132, 9.56], [7.323, 8.031, 8.131], [7.23, 5.657, 2.112], [8.946, 3.51, 6.439], [7.05, 0.251, 3.759], [8.296, 0.179, 9.396], [6.479, 4.154, 8.434]], "Si": [[5.431, 5.353, 8.658], [0.334, 10.174, 2.375], [5.362, 5.632, 5.619], [8.559, 7.247, 8.882], [1.703, 1.962, 4.041], [9.008, 1.9, 6.832], [6.802, 1.696, 3.08], [4.717, 8.318, 4.946], [4.524, 2.736, 4.867], [7.898, 5.908, 3.589], [7.046, 8.922, 6.845], [2.298, 5.849, 8.924], [0.266, 3.595, 9.912], [7.005, 0.719, 8.657], [6.829, 6.628, 0.854], [4.696, 8.52, 1.933], [4.982, 0.963, 0.604]]}}, "run_times": ["a learned potential's quench at 7 K/ps in LAMMPS, 4 melts to a run, 4 runs (397 to 402 atoms): 3,123 to 3,152 s each on 4 vCPUs (AMD EPYC).", "a learned potential's quench of 6 small cells in LAMMPS (81 atoms): 163 s on 4 vCPUs (AMD EPYC).", "r²SCAN relaxation, 6 runs (81 atoms): 20 to 29 s each on 16 vCPUs (AMD EPYC, Intel Xeon).", "r²SCAN single point, 6 runs (81 atoms): 6 to 12 s each on 16 vCPUs (AMD EPYC, Intel Xeon).", "HSE06 single point, 6 runs (81 atoms): 12 to 30 s each on 16 vCPUs (AMD EPYC, Intel Xeon)."]}